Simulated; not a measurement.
{"series": "Adsorption of the carboxylic acids, RCOOH, on Si₀.₅Ge₀.₅(100)-(2×1), with one H on each dimer atom", "what_changes": "the group R", "about": "These values are gathered from the members' own records, and the series may have further members that aren't given here. A pair of members is compared in the methods that have both. The methods disagree on it if two put it in opposite orders, each by more than any stated margin, and it's otherwise too close to tell if one is within that margin. Signs are counted likewise. A percentage is null where the mean size is within the margin. Agreement between methods doesn't show that they're right.", "quantities": [{"quantity": "adsorption energy, in eV", "methods_and_checks": ["Plane-wave PAW DFT, with one adsorbate in a periodic slab's cell. A learned potential proposed the poses, r²SCAN+rVV10 relaxed the best, and the other functionals took its lowest structure, which they relaxed again on metals and left as it was elsewhere, so another form may be lower in them. Each value is for the lowest structure found in which the adsorbate stays whole, counted from the clean slab and the free adsorbate, and is negative for binding. A member that reacted in every start, or in effect in its lowest structure, is missing. Reactions weren't searched for and no barrier was calculated, so a member with no remark on a lower product may be only metastable too. Members can also differ in their cell, as each one's coverage shows, and unlike surfaces in their slab's thickness and in how fully they're ended."], "members": [{"member": "HCOOH", "note": "0.8 per nm²; no bond to the surface; the search also met a lower product of a reaction, at -1.10 eV in r²SCAN+rVV10; its class is unchecked against measurements", "r²SCAN+rVV10": -0.33, "rev-vdW-DF2": -0.29, "RPBE-D3": -0.25, "HSE06-D3": -0.33, "ωB97M-V": -0.37}, {"member": "AcOH", "note": "0.8 per nm²; no bond to the surface; the search also met a lower product of a reaction, at -1.12 eV in r²SCAN+rVV10; its class is unchecked against measurements", "r²SCAN+rVV10": -0.38, "rev-vdW-DF2": -0.32, "RPBE-D3": -0.28, "HSE06-D3": -0.38, "ωB97M-V": -0.44}, {"member": "EtCOOH", "note": "0.8 per nm²; no bond to the surface; the search also met a lower product of a reaction, at -1.16 eV in r²SCAN+rVV10; its class is unchecked against measurements", "r²SCAN+rVV10": -0.38, "rev-vdW-DF2": -0.32, "RPBE-D3": -0.26, "HSE06-D3": -0.4, "ωB97M-V": -0.48}, {"member": "tBuCOOH", "note": "0.8 per nm²; no bond to the surface; the search also met a lower product of a reaction, at -1.26 eV in r²SCAN+rVV10; its class is unchecked against measurements", "r²SCAN+rVV10": -0.41, "rev-vdW-DF2": -0.36, "RPBE-D3": -0.33, "HSE06-D3": -0.45, "ωB97M-V": -0.48}, {"member": "CF3COOH", "note": "0.8 per nm²; no bond to the surface; the search also met a lower product of a reaction, at -1.54 eV in r²SCAN+rVV10; its class is unchecked against measurements", "r²SCAN+rVV10": -0.38, "rev-vdW-DF2": -0.32, "RPBE-D3": -0.25, "HSE06-D3": -0.36, "ωB97M-V": -0.41}], "agreement": {"margin": 0.05, "all methods": {"on_each_member's_sign": {"agree": 5, "disagree": 0}, "on_each_pair's_order": {"agree": 1, "disagree": 0, "too_close_to_tell": 9}}, "rev-vdW-DF2 against r²SCAN+rVV10": {"on_each_member's_sign": {"agree": 5, "disagree": 0}, "on_each_pair's_order": {"agree": 1, "disagree": 0, "too_close_to_tell": 9}, "mean_difference": 0.054, "mean_absolute_difference_as_percent_of_the_mean_size": 14.4, "mean_absolute_difference_in_changes_between_members_as_percent_of_their_mean_size": null}, "RPBE-D3 against r²SCAN+rVV10": {"on_each_member's_sign": {"agree": 5, "disagree": 0}, "on_each_pair's_order": {"agree": 1, "disagree": 0, "too_close_to_tell": 9}, "mean_difference": 0.102, "mean_absolute_difference_as_percent_of_the_mean_size": 27.1, "mean_absolute_difference_in_changes_between_members_as_percent_of_their_mean_size": null}, "HSE06-D3 against r²SCAN+rVV10": {"on_each_member's_sign": {"agree": 5, "disagree": 0}, "on_each_pair's_order": {"agree": 1, "disagree": 0, "too_close_to_tell": 9}, "mean_difference": -0.008, "mean_absolute_difference_as_percent_of_the_mean_size": 4.3, "mean_absolute_difference_in_changes_between_members_as_percent_of_their_mean_size": null}, "ωB97M-V against r²SCAN+rVV10": {"on_each_member's_sign": {"agree": 5, "disagree": 0}, "on_each_pair's_order": {"agree": 1, "disagree": 0, "too_close_to_tell": 9}, "mean_difference": -0.06, "mean_absolute_difference_as_percent_of_the_mean_size": 16.0, "mean_absolute_difference_in_changes_between_members_as_percent_of_their_mean_size": null}}}]}